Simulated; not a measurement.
{"material": "Fm-3m ErSb(100) on I-42d SiO₂(001)", "family": "metals on semiconductors and insulators", "design": {"substrate": "SiO2 I-42d", "film": "ErSb", "fit": 1}, "method": "One abrupt interface between two stoichiometric slabs in vacuum, at 0 K, with the film strained to the substrate. Indices are on the axes of each space group's standard setting. Each crystal was relaxed beforehand in r²SCAN+rVV10 in VASP. The learned potential PET-MAD ranked its faces and endings, and with D3 chose the arrangement, and but for magnetic metals and some other magnets set the film's thinning and inner displacements and each slab's far face, which DFT holds as they are. r²SCAN+rVV10 in our DFT code (PAW, 480 eV, dipole correction) relaxed up to 6 Å on each side of the interface, and the same atoms of each slab alone, for up to three pairs of endings. The values are those of the pair with the highest work of separation less the cost of its two cuts, which is the potential's less what the bare slabs gain in DFT. That pair's bare substrate is then looked up in a table, made once beforehand, of the slabs that this library's calculations relaxed for the same cut of that face. The lowest in the same cell and on the same k-mesh is taken, unless one on another mesh, or in a smaller cell that tiles this one, is clearly lower. Any with more paired anions is passed over. The table's slab is run as it stands, in this cell and on this k-mesh, and here it's 0.95 J/m² lower than the search's own. So the work of separation, the substrate's bare levels and the dipole are that slab's. The bare film is the search's own, and may not be its lowest. The field that carries the joined cell's band edges to the interface is still fitted with the search's own slab. Band edges are those of the unstrained bulk crystals in HSE06, plus any spin–orbit shift, lined up by the atoms' potentials in each slab's middle, and followed to the interface along any field there.", "check_against_measurements": {"summary": "The barriers were compared with published measurements on 249 pairs, whatever face was measured and with a pair's two barriers related by its measured gap, and were 0.45 eV off for electrons and 0.53 for holes (root mean square), with the largest misses on wide gaps. Their differences between two substrates under one metal beat predicting none, though for electrons only narrowly without the gaps of over 5 eV, but those between two metals on one substrate didn't: they were 0.44 eV off against 0.38, though 70% of those measured at 0.2 eV or more had the right sign. The works were compared with those of 62 pairs, mostly from liquid drops on ceramics or glass and then raised by 28% (the median by which the solid metals' calculated surface energies exceed their liquids' measured surface tensions), and were 0.76 J/m² too high on average, most of all on nitrides, SiC and diamond, and their differences were worse than predicting none (1.04 against 0.54 J/m²). The dipole is unchecked. Where two metals' barriers were calculated to differ by 0.65 eV or more, the measured difference was typically a third of that, so a ranking of metals is the calculation's, and may not hold in real contacts. The 25 electron barriers that were calculated at 0.6 eV or less, with 1.5 eV or more for holes, were 0.5 eV too low on average. About a fifth of the library was added after this comparison: most of its magnets, ordered alloys and semimetals, every crystal of over 24 atoms, and those with Pr, Nd or a noble gas. Eleven electron barriers with those metals, seven of them Cr's, were then 0.77 eV off, or 0.43 without Cr on BN, which was 2.2 eV too low. Three more were stopped unfinished.", "properties": {"electron barrier": {"bar": "missed, with an error in a change of substrate of 0.63 eV, against a bar of 0.40 and 1.31 for predicting no change", "least_change_taken_as_resolved": "0.65 eV"}, "hole barrier": {"bar": "missed, with an error in a change of substrate of 0.80 eV, against a bar of 0.40 and 1.71 for predicting no change", "least_change_taken_as_resolved": "0.8 eV"}}, "failed": {"a barrier's change between two metals on one substrate": "an error of 0.44 eV, against a bar of 0.40 and 0.38 for predicting no change", "work of separation": "an error in a change of 1.04 J/m², against a bar of 0.45 and 0.54 for predicting no change"}}, "known_limit": "Against measurements of liquid metals on crystals with a gap, this method's works of separation did worse than predicting no change. They are those of ideal, clean faces, and can be many times the measured ones, above all on diamond, SiC and nitrides. Where our DFT code holds a lanthanide's 4f shell in the core, it uses pslibrary's PAW files with an added f projector. That projector was set by agreement with VASP, so a repeat in VASP isn't wholly independent. Our DFT code often warns that a k-mesh, which is shifted off Γ, lacks the crystal's symmetry. For 107 bulk crystals with that warning, the HSE06 gaps were within 0.1 eV of VASP's. Its effect on the slabs is untested.", "warnings": ["The 4f electrons of Er are held in the core, as for a trivalent atom, by pslibrary's PAW files with an added f projector that was set by agreement with VASP.", "Nothing tests how far the two crystals would react in time, or whether this interface could be grown. Other faces, endings or oxygen contents can give very different values."], "caution": "Some of these results are doubtful; see the notes after them.", "substrate": {"formula": "SiO2", "space_group": "I-42d", "lattice_lengths_A": [4.886, 4.886, 7.298], "face": "(001)", "cells_in_the_ending": 1, "outer_planes_before_relaxing": "O, Si at 0.9 Å, O₂ at 1.8 Å, Si at 2.7 Å (the cut goes through a plane of O₂, and leaves it partly filled, with O)", "on_the_relaxed_bare_face": "each element's outermost atom lies at a depth of 0.0 Å for O and 1.1 Å for Si", "hse06_gap_eV": 7.83, "r2scan_rvv10_gap_without_spin_orbit_coupling_eV": 6.53, "spin_orbit_coupling_included": false, "bare_ionisation_energy_eV": 9.82, "bare_electron_affinity_eV": 1.99}, "film": {"formula": "ErSb", "space_group": "Fm-3m", "lattice_lengths_A": [6.12, 6.12, 6.12], "face": "(100)", "cells_in_the_ending": 1, "outer_planes_before_relaxing": "ErSb, ErSb at 3.1 Å", "on_the_relaxed_bare_face": "each element's outermost atom lies at a depth of 0.0 Å for Sb and 0.2 Å for Er", "note": "The lattice lengths are the unstrained crystal's, and the bare levels the strained film's.", "bare_work_function_eV": 4.13}, "fit": "5 cells of ErSb(100) on 4 of SiO₂(001), with [031] along [100], in 95.5 Å² and 160 atoms; the film is strained by +1.0% and +1.0% in the plane and +0.0% along its normal", "values": {"electron_barrier_eV": 3.0, "hole_barrier_eV": 4.83, "work_of_separation_J_per_m2": 0.5, "shortest_distance_across_A": 2.0, "interface_dipole_eV": -0.86}, "standard_errors": {}, "definitions": {"electron_barrier_eV": "The substrate's conduction edge less the Fermi level.", "hole_barrier_eV": "The Fermi level less the substrate's valence edge.", "work_of_separation_J_per_m2": "The energy to part the interface into two relaxed slabs, with the film still strained.", "shortest_distance_across_A": "The shortest distance between an atom of the substrate and one of the film.", "interface_dipole_eV": "How far joining raises the film's levels against the substrate's, from where a common vacuum level puts them."}, "search": ["the learned potential PET-MAD, with D3's dispersion, relaxed 32 placings, and has a work of separation of 1.45 J/m² for this one, against its own bare slabs", "SiO₂ ends, before relaxing and in one cell of its face, in O, Si at 0.9 Å, O₂ at 1.8 Å, Si at 2.7 Å (the cut goes through a plane of O₂, and leaves it partly filled, with O)", "ErSb ends, before relaxing and in one cell of its face, in ErSb, ErSb at 3.1 Å", "the potential has no spin, and was given Y in place of Er"], "other_endings": [], "bonding": "shortest distance across 2.00 Å (Er–O, the film's atom first); contacts within 1.17 times their covalent radii and 0.7 Å of both atoms' shortest: Er–O 4.2 per nm² at 2.00–2.64 Å, Sb–Si 3.1 per nm² at 2.56–2.85 Å, Er–Si 1.0 per nm² at 3.25 Å", "structure": {"cell_A": [[9.771, 0.0, 0.0], [0.0, 9.771, 0.0], [0.0, 0.0, 43.2]], "symbols": "O Si O O Si O O Si O O Si O O Si O O Si O O Si O O Si O O Si O O Si O O Si O O Si O O Si O O Si O O Si O O Si O O Si O O Si O O Si O O Si O O Si O O Si O O Si O O Si O O Si O O Si O O Si O O Si O O Si O O Si O O Si O O Si O O Si O O Si O O Si O O Si O O Si O O Si O O Si O O Si O Er Sb Er Sb Er Sb Er Sb Er Sb Er Sb Er Sb Er Sb Er Sb Er Sb Er Sb Er Sb Er Sb Er Sb Er Sb Er Sb Er Sb Er Sb Er Sb Er Sb", "substrate_atoms": 120, "positions_from_the_learned_potential_A": [[2.18, 3.16, 7.2], [2.69, 4.27, 8.09], [4.2, 4.53, 8.5], [1.79, 0.42, 8.95], [0.33, 0.2, 9.63], [4.63, 1.56, 10.24], [0.55, 4.0, 10.8], [0.06, 2.61, 11.44], [1.2, 1.95, 12.37], [3.63, 2.93, 12.3], [2.44, 2.44, 13.27], [1.92, 3.66, 14.18], [2.97, 1.22, 14.18], [2.44, 4.89, 15.09], [3.66, 4.36, 16.01], [1.22, 0.53, 16.01], [0.0, 0.0, 16.92], [4.36, 1.22, 17.83], [0.53, 3.66, 17.83], [0.0, 2.44, 18.74], [1.26, 1.8, 19.48], [3.69, 2.84, 19.73], [2.46, 2.12, 20.48], [1.97, 3.17, 21.59], [2.82, 0.72, 21.18], [2.36, 4.66, 22.03], [3.35, 4.44, 23.29], [0.8, 9.7, 22.88], [9.73, 8.77, 23.91], [0.71, 5.44, 24.83], [2.18, 8.05, 7.2], [2.69, 9.16, 8.09], [4.2, 9.41, 8.5], [1.79, 5.3, 8.95], [0.33, 5.08, 9.63], [4.63, 6.45, 10.24], [0.55, 8.88, 10.8], [0.06, 7.49, 11.44], [1.2, 6.84, 12.37], [3.63, 7.82, 12.3], [2.44, 7.33, 13.27], [1.92, 8.55, 14.18], [2.97, 6.11, 14.18], [2.44, 9.77, 15.09], [3.66, 9.24, 16.01], [1.22, 5.41, 16.01], [0.0, 4.89, 16.92], [4.36, 6.11, 17.83], [0.53, 8.55, 17.83], [0.0, 7.33, 18.74], [1.17, 6.91, 19.77], [3.62, 7.84, 19.6], [2.57, 7.1, 20.55], [2.48, 8.0, 21.91], [3.1, 5.62, 20.96], [2.35, 9.54, 22.38], [3.22, 0.23, 23.69], [0.94, 5.36, 22.28], [9.71, 5.71, 23.48], [9.4, 7.31, 23.33], [7.07, 3.16, 7.2], [7.57, 4.27, 8.09], [9.09, 4.53, 8.5], [6.67, 0.42, 8.95], [5.22, 0.2, 9.63], [9.51, 1.56, 10.24], [5.44, 4.0, 10.8], [4.94, 2.61, 11.44], [6.08, 1.95, 12.37], [8.51, 2.93, 12.3], [7.33, 2.44, 13.27], [6.8, 3.66, 14.18], [7.86, 1.22, 14.18], [7.33, 4.89, 15.09], [8.55, 4.36, 16.01], [6.11, 0.53, 16.01], [4.89, 0.0, 16.92], [9.24, 1.22, 17.83], [5.41, 3.66, 17.83], [4.89, 2.44, 18.74], [6.14, 1.94, 19.67], [8.62, 2.86, 19.8], [7.33, 2.4, 20.67], [6.79, 3.61, 21.6], [7.74, 1.21, 21.7], [7.13, 4.96, 22.4], [8.34, 4.82, 23.47], [5.79, 0.33, 23.3], [4.65, 9.51, 24.28], [5.63, 3.38, 24.55], [7.07, 8.05, 7.2], [7.57, 9.16, 8.09], [9.09, 9.41, 8.5], [6.67, 5.3, 8.95], [5.22, 5.08, 9.63], [9.51, 6.45, 10.24], [5.44, 8.88, 10.8], [4.94, 7.49, 11.44], [6.08, 6.84, 12.37], [8.51, 7.82, 12.3], [7.33, 7.33, 13.27], [6.8, 8.55, 14.18], [7.86, 6.11, 14.18], [7.33, 9.77, 15.09], [8.55, 9.24, 16.01], [6.11, 5.41, 16.01], [4.89, 4.89, 16.92], [9.24, 6.11, 17.83], [5.41, 8.55, 17.83], [4.89, 7.33, 18.74], [6.06, 6.93, 19.75], [8.53, 7.87, 19.63], [7.35, 7.36, 20.59], [7.06, 8.47, 21.73], [7.77, 6.01, 21.35], [7.22, 0.01, 22.63], [8.23, 9.52, 23.97], [5.76, 5.51, 23.11], [4.76, 4.61, 24.05], [4.61, 7.95, 24.54], [3.22, 4.59, 35.75], [4.2, 7.52, 36.0], [4.2, 7.52, 32.84], [3.23, 4.59, 32.76], [3.3, 4.61, 29.65], [4.16, 7.54, 29.74], [4.36, 7.43, 26.56], [3.36, 4.61, 26.53], [5.18, 0.68, 35.75], [6.16, 3.61, 36.0], [6.16, 3.61, 32.84], [5.18, 0.68, 32.76], [5.17, 0.65, 29.69], [6.18, 3.58, 29.76], [6.3, 3.62, 26.55], [5.11, 0.72, 26.62], [9.09, 2.63, 35.75], [0.29, 5.57, 36.0], [0.29, 5.56, 32.84], [9.09, 2.63, 32.76], [9.09, 2.63, 29.67], [0.34, 5.57, 29.85], [0.31, 5.53, 26.8], [9.13, 2.59, 26.59], [1.27, 8.5, 35.75], [2.25, 1.66, 36.0], [2.25, 1.66, 32.84], [1.27, 8.5, 32.76], [1.22, 8.51, 29.65], [2.26, 1.66, 29.72], [2.21, 1.73, 26.69], [1.2, 8.59, 26.27], [7.13, 6.54, 35.75], [8.11, 9.47, 36.0], [8.11, 9.47, 32.84], [7.13, 6.54, 32.76], [7.13, 6.54, 29.68], [8.09, 9.48, 29.71], [8.04, 9.52, 26.55], [7.22, 6.57, 26.65]], "relaxed_positions_A": [[2.18, 3.16, 7.2], [2.69, 4.27, 8.09], [4.2, 4.53, 8.5], [1.79, 0.42, 8.95], [0.33, 0.2, 9.63], [4.63, 1.56, 10.24], [0.55, 4.0, 10.8], [0.06, 2.61, 11.44], [1.2, 1.95, 12.37], [3.63, 2.93, 12.3], [2.44, 2.44, 13.27], [1.92, 3.66, 14.18], [2.97, 1.22, 14.18], [2.44, 4.89, 15.09], [3.66, 4.36, 16.01], [1.22, 0.53, 16.01], [0.0, 0.0, 16.92], [4.36, 1.22, 17.83], [0.53, 3.66, 17.83], [0.0, 2.44, 18.74], [1.27, 1.82, 19.49], [3.69, 2.84, 19.72], [2.47, 2.12, 20.49], [2.02, 3.15, 21.62], [2.81, 0.69, 21.16], [2.38, 4.66, 22.04], [3.37, 4.5, 23.31], [0.81, 9.7, 22.87], [9.73, 8.77, 23.91], [0.73, 5.49, 24.82], [2.18, 8.05, 7.2], [2.69, 9.16, 8.09], [4.2, 9.41, 8.5], [1.79, 5.3, 8.95], [0.33, 5.08, 9.63], [4.63, 6.45, 10.24], [0.55, 8.88, 10.8], [0.06, 7.49, 11.44], [1.2, 6.84, 12.37], [3.63, 7.82, 12.3], [2.44, 7.33, 13.27], [1.92, 8.55, 14.18], [2.97, 6.11, 14.18], [2.44, 9.77, 15.09], [3.66, 9.24, 16.01], [1.22, 5.41, 16.01], [0.0, 4.89, 16.92], [4.36, 6.11, 17.83], [0.53, 8.55, 17.83], [0.0, 7.33, 18.74], [1.17, 6.91, 19.76], [3.61, 7.84, 19.58], [2.57, 7.09, 20.55], [2.49, 7.99, 21.91], [3.1, 5.6, 20.93], [2.35, 9.53, 22.38], [3.23, 0.23, 23.67], [0.94, 5.35, 22.26], [9.72, 5.73, 23.47], [9.41, 7.33, 23.28], [7.07, 3.16, 7.2], [7.57, 4.27, 8.09], [9.09, 4.53, 8.5], [6.67, 0.42, 8.95], [5.22, 0.2, 9.63], [9.51, 1.56, 10.24], [5.44, 4.0, 10.8], [4.94, 2.61, 11.44], [6.08, 1.95, 12.37], [8.51, 2.93, 12.3], [7.33, 2.44, 13.27], [6.8, 3.66, 14.18], [7.86, 1.22, 14.18], [7.33, 4.89, 15.09], [8.55, 4.36, 16.01], [6.11, 0.53, 16.01], [4.89, 0.0, 16.92], [9.24, 1.22, 17.83], [5.41, 3.66, 17.83], [4.89, 2.44, 18.74], [6.14, 1.94, 19.65], [8.61, 2.87, 19.79], [7.33, 2.39, 20.67], [6.8, 3.59, 21.61], [7.75, 1.17, 21.67], [7.14, 4.96, 22.39], [8.36, 4.83, 23.45], [5.78, 0.32, 23.26], [4.66, 9.52, 24.28], [5.66, 3.43, 24.56], [7.07, 8.05, 7.2], [7.57, 9.16, 8.09], [9.09, 9.41, 8.5], [6.67, 5.3, 8.95], [5.22, 5.08, 9.63], [9.51, 6.45, 10.24], [5.44, 8.88, 10.8], [4.94, 7.49, 11.44], [6.08, 6.84, 12.37], [8.51, 7.82, 12.3], [7.33, 7.33, 13.27], [6.8, 8.55, 14.18], [7.86, 6.11, 14.18], [7.33, 9.77, 15.09], [8.55, 9.24, 16.01], [6.11, 5.41, 16.01], [4.89, 4.89, 16.92], [9.24, 6.11, 17.83], [5.41, 8.55, 17.83], [4.89, 7.33, 18.74], [6.06, 6.92, 19.74], [8.52, 7.87, 19.61], [7.36, 7.34, 20.59], [7.07, 8.44, 21.73], [7.78, 5.97, 21.3], [7.22, -0.01, 22.63], [8.23, 9.52, 23.96], [5.77, 5.52, 23.08], [4.78, 4.65, 24.06], [4.61, 7.95, 24.54], [3.23, 4.59, 35.67], [4.21, 7.52, 35.93], [4.21, 7.52, 32.76], [3.23, 4.59, 32.68], [3.3, 4.62, 29.64], [4.17, 7.54, 29.68], [4.35, 7.43, 26.54], [3.36, 4.6, 26.54], [5.18, 0.68, 35.67], [6.16, 3.61, 35.93], [6.16, 3.61, 32.76], [5.18, 0.68, 32.68], [5.17, 0.66, 29.67], [6.17, 3.58, 29.71], [6.31, 3.61, 26.55], [5.13, 0.73, 26.59], [9.09, 2.64, 35.67], [0.3, 5.57, 35.93], [0.3, 5.57, 32.76], [9.09, 2.64, 32.68], [9.08, 2.63, 29.63], [0.34, 5.57, 29.79], [0.31, 5.51, 26.77], [9.14, 2.58, 26.56], [1.27, 8.5, 35.67], [2.25, 1.66, 35.93], [2.25, 1.66, 32.76], [1.28, 8.5, 32.68], [1.24, 8.49, 29.65], [2.26, 1.66, 29.67], [2.2, 1.72, 26.7], [1.19, 8.59, 26.25], [7.14, 6.55, 35.67], [8.12, 9.48, 35.93], [8.12, 9.47, 32.76], [7.14, 6.54, 32.68], [7.14, 6.53, 29.63], [8.1, 9.47, 29.66], [8.05, 9.51, 26.59], [7.23, 6.56, 26.6]], "largest_force_eV_per_A": 0.057}, "notes_on_the_results": {"warnings": ["SiO₂'s bare levels, and so the dipole, are those of its partly filled plane, and may be far from a real surface's. So may the line-up, where the crystals hardly bond.", "ErSb has few states at its Fermi level, which its faces, strain or doping can therefore move, and it's calculated without spin–orbit coupling.", "The joined cell has rearranged, moving an atom of O in SiO₂ by 2.4 Å, and another search could end elsewhere.", "Alone, the slab of SiO₂ has rearranged, moving an atom of O by 2.5 Å. Its bare levels are that slab's, and the work is measured against it.", "The method joins the film to the table's slab again only where under 0.5 J/m² of work is left, so this joined cell is the search's own, and may not be the lowest. A lower one would have a higher work, and could have another line-up and dipole.", "The comparison with measurements had each search's own bare slabs and joined cell, so it doesn't test a work that is found this way."]}, "run_times": ["structure search with the learned potential PET-MAD and D3 (160 atoms): 543 s on 16 vCPUs (AMD EPYC).", "r²SCAN+rVV10 potentials and edges of a bulk crystal in our DFT code (6 atoms): 6 s on 16 vCPUs (AMD EPYC).", "HSE06 band edges of a bulk crystal in our DFT code (6 atoms): 8 s on 16 vCPUs (AMD EPYC).", "r²SCAN+rVV10 relaxation of a slab in our DFT code, 3 runs (40 to 160 atoms): 34 to 1,024 s each on 16 vCPUs (AMD EPYC, Intel Xeon).", "r²SCAN+rVV10 single point of a slab in our DFT code (160 atoms): 275 s on 60 vCPUs (AMD EPYC).", "r²SCAN+rVV10 single point of a slab in our DFT code, 2 runs (40 to 120 atoms): 110 to 712 s each on 16 vCPUs (Intel Xeon).", "r²SCAN+rVV10 single point of the table's slab in our DFT code (120 atoms): 373 s on 16 vCPUs (Intel Xeon).", "HSE06 band edges of SiO₂, at listed points and over the zone, in our DFT code (6 atoms): 9 s on 16 vCPUs (AMD EPYC)."]}